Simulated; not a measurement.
{"formula": "La3AsS5Br2", "space_group": "Cc", "property": "effective masses", "method": {"name": "r²SCAN+rVV10 without spin–orbit coupling or phonons, as the bare bands' conductivity masses, averaged over each edge's carriers at 300 K", "program": "The DFT code and BoltzTraP2 26.3.1", "known_error": "In our tests against HSE06 with spin–orbit coupling, r²SCAN's mean masses were 8% off for the electrons of 12 semiconductors and 13% off for the holes of nine, which were mostly too light."}, "notes": ["A carrier's mass is the harmonic mean over directions.", "The distance to the next band is the least at one k-point, among the states within 0.1 eV of the edge.", "Coordinates of k are in the reciprocal axes of the conventional cell.", "The remaining notes are on the crystal's structure and ground state.", "The gap in r²SCAN+rVV10 is typically 20 to 30% too narrow, by our tests."], "structure": {"cell": {"a": 22.3, "b": 7.15, "c": 7.158, "beta": 98.52}, "sites": [["La", "4a", 0, 0.197, 0], ["La", "4a", 0.1505, 0.1997, 0.4971], ["La", "4a", 0.3488, 0.2942, 0.8542], ["As", "4a", 0.3025, 0.1916, 0.3029], ["S", "4a", 0.0777, 0.0494, 0.7505], ["S", "4a", 0.2366, 0.048, 0.8304], ["S", "4a", 0.2679, 0.4132, 0.4867], ["S", "4a", 0.3783, 0.0795, 0.5193], ["S", "4a", 0.4199, 0.4452, 0.1824], ["Br", "4a", 0.0055, 0.3787, 0.3863], ["Br", "4a", 0.1369, 0.3862, 0.1095]], "relaxed_in": "r²SCAN+rVV10", "starting_structure": "a guess, made by putting other elements into another crystal's structure, and relaxing or resizing it with learned potentials"}, "values": {"electron_mass_mₑ": 2.2, "electron_masses_by_direction_mₑ": {"along b": 1.5, "at 18° from [10−1]": 2.4, "at 34° from the normal to the ab plane": 3.4}, "electron_density_of_states_mass_mₑ": 2.0, "effective_density_of_conduction_states_at_300_K_per_cm3": 7.2e+19, "conduction_bottom_at": "zone-boundary point k = (1, 0, 0)", "distance_to_the_next_conduction_band_eV": 0.21, "hole_mass_mₑ": 1.3, "hole_masses_by_direction_mₑ": {"at 3° from the normal to the bc plane": 0.67, "at 3° from c": 2.1, "along b": 3.7}, "hole_density_of_states_mass_mₑ": 1.6, "effective_density_of_valence_states_at_300_K_per_cm3": 5.2e+19, "valence_top_at": "Γ", "distance_to_the_next_valence_band_eV": 0.16}, "ground_state": {"method": "r²SCAN+rVV10", "program": "dft", "energy_above_hull_meV_per_atom": 0, "magnetic_order": "none"}, "run_times": {"this_property": ["r²SCAN+rVV10 single point with band energies, 5 runs (22 atoms, 25 k-points): from 39 s (bands at 36 k-points) to 3.7 min (bands at 320 k-points) on 16 vCPUs, summing to 10 min.", "BoltzTraP2, band interpolation and Boltzmann transport (22 atoms, 6 bands, 342 irreducible k-points): 5 s on 4 vCPUs (AMD EPYC).", "Together these used 2.7 vCPU-hours."]}}